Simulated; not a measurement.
{"formula": "MnAlCr4S8", "space_group": "F-43m", "property": "plasma frequency and Fermi velocity", "method": {"name": "r²SCAN", "program": "The DFT code and BoltzTraP2 26.3.1", "known_error": "In our tests on 28 metals, its plasma frequencies missed the measured ones by 13% in the median and were mostly too high, most of all in the magnets Fe and FeSn, at 1.7 and 2.6 times the measured."}, "notes": ["BoltzTraP2 interpolated the bands from 45 irreducible k-points. The sums over the Fermi surface are at 300 K, without spin–orbit coupling. The plasma frequency is Drude's, unscreened. All electrons are taken to have one mean free path λ, which isn't calculated. Correlations that make electrons heavier are left out.", "These are the figures of the magnetic order that is given, and can change much with that order.", "The remaining notes are on the crystal's structure and ground state.", "Without a U, r²SCAN can turn an insulating sulfide or selenide with moments into a metal, as r²SCAN did GaV₄S₈ in our tests, though most such metals had no gap in HSE06 either.", "r²SCAN can give a metal moments that are too large, or that the real one lacks, and can choose the wrong order."], "structure": {"cell": {"a": 10.049}, "sites": [["Mn", "4a", 0, 0, 0], ["Al", "4c", 0.25, 0.25, 0.25], ["Cr", "16e", 0.6279, 0.6279, 0.6279], ["S", "16e", 0.3822, 0.3822, 0.3822], ["S", "16e", 0.8648, 0.8648, 0.8648]], "relaxed_in": "r²SCAN", "starting_structure": "a guess, made by putting other elements into another crystal's structure, and relaxing or resizing it with learned potentials"}, "values": {"plasma_frequency_eV": 2.01, "rms_fermi_velocity_1e5_m_per_s": 2.85, "resistivity_times_mean_free_path_1e-16_ohm_m2": 35.6, "spin_polarisation_of_current_percent": 80}, "ground_state": {"method": "r²SCAN", "program": "dft", "energy_above_hull_meV_per_atom": 18, "magnetic_order": "ferrimagnetic"}, "notes_on_the_results": {"notes": ["The mean plasma frequency is 1.90 eV for the majority spin and 0.64 eV for the minority spin, which add in squares. In these sums the two spins have 0.33 and 0.02 states per eV and atom, with root-mean-square velocities of 2.77 and 4.02 × 10⁵ m/s. With one relaxation time, the current's spin polarisation is 80%, in favour of the majority spin.", "The remaining notes are on the crystal's structure and ground state.", "The ground state's Fermi level lies about 0.4 eV above a gap of about 1.1 eV, with 1 electron between them for every 14 atoms."]}, "run_times": {"this_property": ["r²SCAN single point with band energies, 3 runs (14 atoms, 7×7×7 k-mesh, spin-polarised): from 13 s (bands at 20 k-points) to 66 s (bands at 320 k-points) on 16 vCPUs (AMD EPYC), summing to 99 s.", "BoltzTraP2, band interpolation and Boltzmann transport, 2 runs (14 atoms, 8 bands): 3 s (20 irreducible k-points) and 3 s (45 irreducible k-points) on 4 vCPUs (AMD EPYC).", "Together these used 27 vCPU-minutes."]}}